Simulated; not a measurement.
{"material": "C2/c LaNbO₄(010) on Pca2₁ HfO₂(210)", "family": "junctions of semiconductors and insulators", "design": {"substrate": "HfO2 Pca2_1", "film": "LaNbO4", "fit": 1}, "method": "One abrupt interface between two stoichiometric slabs in vacuum, at 0 K, with the film strained to the substrate. Indices are on the axes of each space group's standard setting. Each crystal was relaxed beforehand in r²SCAN+rVV10 in VASP. The learned potential PET-MAD ranked its faces and endings, and with D3 chose the arrangement, and but for magnetic metals and some other magnets set the film's thinning and inner displacements and each slab's far face, which DFT holds as they are. r²SCAN+rVV10 in our DFT code (PAW, 480 eV, dipole correction) relaxed up to 6 Å on each side of the interface, and the same atoms of each slab alone, for up to three pairs of endings. The values are those of the pair with the highest work of separation less the cost of its two cuts, which is the potential's less what the bare slabs gain in DFT. Band edges are those of the unstrained bulk crystals in HSE06, plus any spin–orbit shift from r²SCAN in VASP, lined up by the atoms' potentials in each slab's middle, and followed to the interface along any field there.", "check_against_measurements": {"summary": "The valence offsets were compared with published measurements on 103 pairs, whatever face was measured, and the conduction offsets on 40, many of them derived from measured gaps. They were 0.91 and 0.93 eV off (root mean square). Half of the valence offsets were within 0.38 eV, but 19 missed by over 1 eV, and the worst by 3.9 eV. Sorted afterwards, those with a face that is said to be made neutral by a partly filled plane, or with a warning of a field, did no better than predicting no change, and those with a gap of over 6 eV were about 1.2 eV off. The work and the dipole are unchecked. About a fifth of the library was added after this comparison: most of its magnets, ordered alloys and semimetals, every crystal of over 24 atoms, and those with Pr, Nd or a noble gas.", "properties": {"valence offset": {"bar": "missed, with a mean error in a change of 0.92 eV, against a bar of 0.35 and 1.76 for predicting no change", "least_change_taken_as_resolved": "0.95 eV"}, "conduction offset": {"bar": "missed, with a mean error in a change of 0.70 eV, against a bar of 0.35 and 1.42 for predicting no change", "least_change_taken_as_resolved": "0.95 eV"}}}, "known_limit": "Our DFT code often warns that a k-mesh, which is shifted off Γ, lacks the crystal's symmetry. For 107 bulk crystals with that warning, the HSE06 gaps were within 0.1 eV of VASP's. Its effect on the slabs is untested.", "warnings": ["Nothing tests how far the two crystals would react in time, or whether this interface could be grown. Other faces, endings or oxygen contents can give very different values."], "substrate": {"formula": "HfO2", "space_group": "Pca2_1", "lattice_lengths_A": [5.223, 5.015, 5.037], "face": "(210)", "cells_in_the_ending": 1, "outer_planes_before_relaxing": "HfO, HfO at 0.3 Å, O₃ at 0.7 Å, O₂ at 1.1 Å", "on_the_relaxed_bare_face": "each element's outermost atom lies at a depth of 0.0 Å for O and 0.7 Å for Hf", "hse06_gap_eV": 6.04, "r2scan_rvv10_gap_without_spin_orbit_coupling_eV": 4.95, "spin_orbit_coupling_included": true, "bare_ionisation_energy_eV": 7.77, "bare_electron_affinity_eV": 1.73}, "film": {"formula": "LaNbO4", "space_group": "C2/c", "lattice_lengths_A": [7.321, 11.467, 5.193], "face": "(010)", "cells_in_the_ending": 1, "outer_planes_before_relaxing": "O₂, La at 0.9 Å, Nb at 1.2 Å, O₂ at 2.0 Å", "on_the_relaxed_bare_face": "each element's outermost atom lies at a depth of 0.0 Å for O, 0.8 Å for La and 1.1 Å for Nb", "note": "The lattice lengths are the unstrained crystal's, and the bare levels the strained film's.", "hse06_gap_eV": 5.26, "r2scan_rvv10_gap_without_spin_orbit_coupling_eV": 4.21, "spin_orbit_coupling_included": true, "bare_ionisation_energy_eV": 7.8, "bare_electron_affinity_eV": 2.53}, "fit": "2 cells of LaNbO₄(010) on 1 of HfO₂(210), with [001] along [001], in 57.0 Å² and 192 atoms; the film is strained by +3.9% and −4.8% in the plane and +1.3% along its normal", "values": {"valence_offset_eV": -0.1, "conduction_offset_eV": -0.88, "work_of_separation_J_per_m2": 1.92, "shortest_distance_across_A": 2.14, "interface_dipole_eV": -0.07, "alignment": "between types I and II, as the two valence edges are nearly level"}, "standard_errors": {}, "definitions": {"valence_offset_eV": "The film's valence edge less the substrate's.", "conduction_offset_eV": "The film's conduction edge less the substrate's.", "work_of_separation_J_per_m2": "The energy to part the interface into two relaxed slabs, with the film still strained.", "shortest_distance_across_A": "The shortest distance between an atom of the substrate and one of the film.", "interface_dipole_eV": "How far joining raises the film's levels against the substrate's, from where a common vacuum level puts them."}, "search": ["the learned potential PET-MAD, with D3's dispersion, relaxed 32 placings, and has a work of separation of 1.98 J/m² for this one", "HfO₂ ends, before relaxing and in one cell of its face, in HfO, HfO at 0.3 Å, O₃ at 0.7 Å, O₂ at 1.1 Å", "LaNbO₄ ends, before relaxing and in one cell of its face, in O₂, La at 0.9 Å, Nb at 1.2 Å, O₂ at 2.0 Å"], "other_endings": [], "bonding": "shortest distance across 2.14 Å (O–Hf, the film's atom first); contacts within 1.17 times their covalent radii and 0.7 Å of both atoms' shortest: O–Hf 7.0 per nm² at 2.14–2.24 Å, Nb–O 1.8 per nm² at 2.43 Å, La–O 7.0 per nm² at 2.44–2.98 Å", "structure": {"cell_A": [[5.037, 0.0, 0.0], [0.0, 11.308, 0.0], [0.0, 0.0, 56.0]], "symbols": "O Hf Hf O O O O O O Hf Hf O O Hf Hf O O O O O O Hf Hf O O Hf Hf O O O O O O Hf Hf O O Hf Hf O O O O O O Hf Hf O O Hf Hf O O O O O O Hf Hf O O Hf Hf O O O O O O Hf Hf O O Hf Hf O O O O O O Hf Hf O O Hf Hf O O O O O O Hf Hf O O O La Nb O O O O Nb La O O O O La Nb O O O O Nb La O O O O La Nb O O O O Nb La O O O O La Nb O O O O Nb La O O O O La Nb O O O O Nb La O O O O La Nb O O O O Nb La O O O O La Nb O O O O Nb La O O O O La Nb O O O O Nb La O O", "substrate_atoms": 96, "positions_from_the_learned_potential_A": [[0.89, 6.33, 7.34], [2.06, 5.0, 8.17], [0.14, 10.59, 8.01], [1.14, 0.82, 7.34], [1.35, 8.99, 8.13], [3.92, 8.88, 8.28], [0.92, 3.38, 8.31], [3.43, 3.36, 8.39], [3.42, 0.03, 8.7], [2.26, 1.74, 8.73], [0.12, 7.4, 8.85], [3.45, 6.15, 9.06], [0.9, 10.84, 9.82], [2.62, 9.5, 9.72], [4.83, 3.63, 10.01], [0.98, 5.5, 9.86], [1.15, 2.04, 10.43], [3.68, 1.97, 10.63], [1.32, 8.01, 10.56], [3.85, 7.97, 10.74], [3.19, 4.41, 11.05], [2.59, 6.34, 11.08], [4.98, 0.49, 11.4], [3.27, 10.61, 11.36], [0.64, 3.85, 12.07], [2.44, 2.75, 12.14], [0.01, 8.21, 12.42], [0.72, 10.09, 12.43], [1.26, 6.49, 12.74], [3.78, 6.42, 12.88], [1.26, 1.2, 12.93], [3.78, 1.12, 13.07], [3.21, 8.82, 13.35], [2.52, 10.73, 13.37], [0.0, 4.92, 13.68], [3.21, 3.81, 13.68], [0.69, 8.25, 14.44], [2.52, 7.14, 14.45], [0.0, 1.33, 14.75], [0.69, 3.24, 14.78], [1.26, 10.94, 15.06], [3.78, 10.86, 15.2], [1.26, 5.64, 15.24], [3.78, 5.57, 15.38], [3.21, 1.96, 15.66], [2.52, 3.87, 15.69], [0.0, 9.37, 15.99], [3.21, 8.26, 16.0], [0.69, 1.39, 16.76], [2.52, 0.28, 16.76], [0.0, 5.78, 17.07], [0.69, 7.69, 17.09], [1.26, 4.08, 17.37], [3.78, 4.0, 17.51], [1.26, 10.09, 17.56], [3.78, 10.02, 17.7], [3.21, 6.41, 17.98], [2.52, 8.32, 18.0], [0.0, 2.51, 18.31], [3.21, 1.4, 18.31], [0.69, 5.84, 19.07], [2.52, 4.73, 19.08], [0.0, 10.23, 19.38], [0.69, 0.83, 19.41], [1.26, 8.53, 19.69], [3.78, 8.45, 19.83], [1.26, 3.23, 19.88], [3.78, 3.15, 20.06], [3.25, 10.87, 20.35], [2.53, 1.45, 20.33], [4.98, 6.92, 20.59], [3.18, 5.76, 20.69], [0.76, 10.36, 21.39], [2.49, 9.21, 21.39], [0.04, 3.32, 21.73], [0.65, 5.24, 21.73], [1.33, 1.67, 22.06], [3.83, 1.59, 22.19], [1.19, 7.67, 22.11], [3.68, 7.62, 22.21], [3.45, 4.09, 22.96], [2.38, 5.98, 22.68], [0.12, 0.1, 23.07], [3.52, 10.03, 23.07], [0.87, 3.47, 23.71], [2.6, 2.25, 23.8], [4.85, 7.96, 23.85], [1.04, 9.65, 23.94], [0.97, 6.37, 24.43], [3.54, 6.32, 24.26], [1.38, 0.79, 24.61], [3.9, 0.72, 24.63], [3.92, 8.76, 25.48], [2.65, 10.32, 25.0], [4.67, 4.73, 24.78], [3.38, 3.2, 25.48], [3.25, 2.76, 48.66], [1.19, 6.25, 48.66], [4.75, 4.5, 47.8], [2.23, 7.33, 47.6], [1.11, 2.97, 46.73], [3.35, 6.02, 46.74], [0.75, 5.96, 45.94], [3.71, 3.03, 45.94], [4.75, 1.68, 45.12], [2.24, 4.5, 44.82], [3.54, 6.49, 43.98], [0.93, 2.51, 43.98], [0.93, 5.34, 42.91], [3.53, 3.66, 42.91], [2.24, 7.33, 42.05], [4.75, 4.5, 41.79], [3.76, 5.84, 40.91], [0.71, 3.16, 40.91], [3.23, 3.16, 40.16], [1.24, 5.84, 40.17], [2.24, 4.5, 39.28], [4.75, 1.67, 39.02], [1.02, 3.67, 38.16], [3.46, 5.33, 38.16], [3.45, 2.51, 37.1], [1.02, 6.49, 37.1], [4.75, 4.5, 36.24], [2.23, 7.33, 35.98], [1.24, 3.01, 35.09], [3.23, 5.99, 35.1], [0.71, 5.99, 34.35], [3.76, 3.01, 34.35], [4.75, 1.68, 33.47], [2.24, 4.5, 33.21], [3.53, 6.49, 32.35], [0.94, 2.5, 32.35], [1.06, 5.3, 31.29], [3.46, 3.7, 31.23], [2.29, 7.28, 30.41], [4.78, 4.54, 30.22], [4.12, 6.08, 29.4], [0.55, 3.21, 29.24], [3.08, 3.07, 28.26], [1.61, 5.94, 28.24], [2.38, 4.5, 27.3], [4.74, 1.71, 26.8], [0.89, 3.88, 26.34], [3.85, 5.49, 26.65], [3.25, 8.41, 48.66], [1.19, 0.59, 48.66], [4.75, 10.15, 47.8], [2.23, 1.67, 47.6], [1.11, 8.63, 46.73], [3.35, 0.36, 46.74], [0.75, 0.31, 45.94], [3.71, 8.69, 45.94], [4.75, 7.33, 45.12], [2.24, 10.16, 44.82], [3.54, 0.84, 43.98], [0.93, 8.16, 43.98], [0.93, 10.99, 42.91], [3.53, 9.32, 42.91], [2.24, 1.67, 42.05], [4.75, 10.15, 41.79], [3.76, 0.18, 40.91], [0.71, 8.81, 40.91], [3.23, 8.82, 40.16], [1.24, 0.18, 40.17], [2.24, 10.16, 39.28], [4.75, 7.33, 39.02], [1.02, 9.32, 38.16], [3.46, 10.99, 38.16], [3.45, 8.16, 37.1], [1.02, 0.84, 37.1], [4.75, 10.15, 36.24], [2.23, 1.67, 35.98], [1.24, 8.66, 35.09], [3.23, 0.33, 35.1], [0.71, 0.33, 34.35], [3.76, 8.66, 34.35], [4.75, 7.33, 33.47], [2.24, 10.15, 33.21], [3.53, 0.84, 32.35], [0.94, 8.16, 32.35], [0.88, 11.02, 31.33], [3.59, 9.23, 31.41], [2.13, 1.78, 30.36], [4.69, 10.16, 30.24], [3.39, 0.03, 29.52], [0.87, 8.93, 29.34], [3.41, 8.86, 28.74], [0.84, 0.2, 28.64], [2.15, 10.22, 28.13], [4.83, 7.52, 27.4], [1.45, 9.33, 26.64], [3.09, 11.28, 26.88]], "relaxed_positions_A": [[0.89, 6.33, 7.34], [2.06, 5.0, 8.17], [0.14, 10.59, 8.01], [1.14, 0.82, 7.34], [1.35, 8.99, 8.13], [3.92, 8.88, 8.28], [0.92, 3.38, 8.31], [3.43, 3.36, 8.39], [3.42, 0.03, 8.7], [2.26, 1.74, 8.73], [0.12, 7.4, 8.85], [3.45, 6.15, 9.06], [0.9, 10.84, 9.82], [2.62, 9.5, 9.72], [4.83, 3.63, 10.01], [0.98, 5.5, 9.86], [1.15, 2.04, 10.43], [3.68, 1.97, 10.63], [1.32, 8.01, 10.56], [3.85, 7.97, 10.74], [3.19, 4.41, 11.05], [2.59, 6.34, 11.08], [4.98, 0.49, 11.4], [3.27, 10.61, 11.36], [0.64, 3.85, 12.07], [2.44, 2.75, 12.14], [0.01, 8.21, 12.42], [0.72, 10.09, 12.43], [1.26, 6.49, 12.74], [3.78, 6.42, 12.88], [1.26, 1.2, 12.93], [3.78, 1.12, 13.07], [3.21, 8.82, 13.35], [2.52, 10.73, 13.37], [0.0, 4.92, 13.68], [3.21, 3.81, 13.68], [0.69, 8.25, 14.44], [2.52, 7.14, 14.45], [0.0, 1.33, 14.75], [0.69, 3.24, 14.78], [1.26, 10.94, 15.06], [3.78, 10.86, 15.2], [1.26, 5.64, 15.24], [3.78, 5.57, 15.38], [3.21, 1.96, 15.66], [2.52, 3.87, 15.69], [0.0, 9.37, 15.99], [3.21, 8.26, 16.0], [0.69, 1.39, 16.76], [2.52, 0.28, 16.76], [0.0, 5.78, 17.07], [0.69, 7.69, 17.09], [1.26, 4.08, 17.37], [3.78, 4.0, 17.51], [1.26, 10.09, 17.56], [3.78, 10.02, 17.7], [3.21, 6.41, 17.98], [2.52, 8.32, 18.0], [0.0, 2.51, 18.31], [3.21, 1.4, 18.31], [0.69, 5.84, 19.07], [2.52, 4.73, 19.08], [0.0, 10.23, 19.38], [0.69, 0.83, 19.41], [1.26, 8.53, 19.69], [3.78, 8.45, 19.83], [1.26, 3.23, 19.88], [3.78, 3.15, 20.06], [3.24, 10.86, 20.34], [2.53, 1.45, 20.33], [4.98, 6.92, 20.59], [3.16, 5.77, 20.68], [0.75, 10.35, 21.38], [2.49, 9.22, 21.41], [0.04, 3.31, 21.73], [0.63, 5.25, 21.74], [1.34, 1.66, 22.05], [3.84, 1.58, 22.18], [1.19, 7.67, 22.1], [3.68, 7.62, 22.21], [3.45, 4.08, 22.94], [2.38, 5.98, 22.68], [0.13, 0.09, 23.08], [3.52, 10.04, 23.06], [0.87, 3.47, 23.7], [2.61, 2.24, 23.81], [4.85, 7.96, 23.84], [1.04, 9.65, 23.93], [0.97, 6.37, 24.43], [3.55, 6.32, 24.25], [1.4, 0.78, 24.6], [3.91, 0.72, 24.62], [3.93, 8.76, 25.46], [2.65, 10.32, 25.01], [4.67, 4.73, 24.78], [3.37, 3.21, 25.49], [3.25, 2.76, 48.67], [1.19, 6.25, 48.67], [4.75, 4.5, 47.81], [2.23, 7.33, 47.61], [1.11, 2.98, 46.74], [3.35, 6.02, 46.75], [0.75, 5.97, 45.95], [3.7, 3.04, 45.95], [4.75, 1.68, 45.13], [2.23, 4.51, 44.83], [3.54, 6.49, 44.0], [0.93, 2.51, 43.99], [0.93, 5.34, 42.92], [3.53, 3.67, 42.93], [2.23, 7.33, 42.06], [4.75, 4.5, 41.8], [3.76, 5.84, 40.92], [0.71, 3.16, 40.92], [3.23, 3.17, 40.17], [1.24, 5.84, 40.18], [2.24, 4.51, 39.29], [4.75, 1.68, 39.03], [1.02, 3.67, 38.17], [3.46, 5.34, 38.17], [3.45, 2.51, 37.11], [1.01, 6.49, 37.12], [4.75, 4.5, 36.25], [2.23, 7.33, 35.99], [1.24, 3.01, 35.11], [3.23, 5.99, 35.11], [0.71, 5.99, 34.36], [3.75, 3.01, 34.37], [4.75, 1.68, 33.48], [2.23, 4.5, 33.22], [3.53, 6.5, 32.36], [0.94, 2.51, 32.36], [1.05, 5.3, 31.27], [3.48, 3.69, 31.22], [2.3, 7.28, 30.43], [4.79, 4.53, 30.19], [4.09, 6.05, 29.38], [0.58, 3.21, 29.19], [3.11, 3.1, 28.28], [1.59, 5.94, 28.21], [2.38, 4.5, 27.3], [4.74, 1.73, 26.86], [0.89, 3.88, 26.33], [3.85, 5.49, 26.63], [3.25, 8.42, 48.67], [1.19, 0.6, 48.67], [4.75, 10.15, 47.81], [2.23, 1.68, 47.61], [1.11, 8.63, 46.74], [3.35, 0.37, 46.75], [0.75, 0.31, 45.95], [3.7, 8.69, 45.95], [4.75, 7.33, 45.13], [2.23, 10.16, 44.83], [3.54, 0.84, 44.0], [0.93, 8.17, 43.99], [0.93, 10.99, 42.92], [3.53, 9.32, 42.93], [2.23, 1.68, 42.06], [4.75, 10.16, 41.8], [3.76, 0.19, 40.92], [0.71, 8.82, 40.92], [3.23, 8.82, 40.17], [1.24, 0.19, 40.18], [2.24, 10.16, 39.29], [4.75, 7.33, 39.03], [1.02, 9.32, 38.17], [3.46, 10.99, 38.17], [3.45, 8.17, 37.11], [1.01, 0.84, 37.12], [4.75, 10.16, 36.25], [2.23, 1.68, 35.99], [1.24, 8.67, 35.11], [3.23, 0.34, 35.11], [0.71, 0.34, 34.36], [3.75, 8.67, 34.37], [4.75, 7.33, 33.48], [2.23, 10.16, 33.22], [3.53, 0.84, 32.36], [0.94, 8.16, 32.36], [0.88, 11.03, 31.32], [3.59, 9.23, 31.4], [2.12, 1.78, 30.38], [4.69, 10.16, 30.24], [3.39, 0.03, 29.51], [0.88, 8.95, 29.34], [3.42, 8.87, 28.73], [0.83, 0.21, 28.63], [2.15, 10.23, 28.13], [4.84, 7.53, 27.4], [1.46, 9.33, 26.63], [3.08, 11.3, 26.87]], "largest_force_eV_per_A": 0.048}, "notes_on_the_results": {"warnings": ["In the slab of LaNbO₄, the elements' potentials have shifted from the bulk's by amounts that differ by 0.26 eV, and their mean places its edges."]}, "run_times": ["structure search with the learned potential PET-MAD and D3 (192 atoms): 646 s on 16 vCPUs (AMD EPYC).", "r²SCAN+rVV10 potentials and edges of a bulk crystal in our DFT code, 2 runs (12 atoms): 7 to 10 s each on 16 vCPUs (AMD EPYC, Intel Xeon).", "HSE06 band edges of a bulk crystal in our DFT code, 2 runs (12 atoms): 11 to 18 s each on 16 vCPUs (AMD EPYC, Intel Xeon).", "r²SCAN+rVV10 relaxation of a slab in our DFT code, 3 runs (96 to 192 atoms): 73 to 841 s each on 16 vCPUs (AMD EPYC, Intel Xeon).", "r²SCAN+rVV10 single point of a slab in our DFT code, 3 runs (96 to 192 atoms): 48 to 268 s each on 16 vCPUs (AMD EPYC)."]}